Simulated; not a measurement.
{"formula": "FrGdSe2", "space_group": "R-3m", "property": "altermagnetism and spin splitting", "method": {"name": "r²SCAN+rVV10", "program": "dft", "known_error": "Its classing of a given order agreed with a second analysis for all 137 antiferromagnets in our tests, so it is as sure as the calculated order and structure."}, "notes": ["These values belong to the calculated collinear order, which may well not be the real one, and another order would have others.", "The values leave out spin–orbit coupling.", "The remaining notes are on the crystal's structure and ground state.", "Nearly all the compounds of Fr from which the hull is built are copies of like elements' compounds, so a missing competing phase is likelier than usual.", "The gap in r²SCAN+rVV10 is typically 20 to 30% too narrow, by our tests.", "With spin–orbit coupling a gap in r²SCAN+rVV10 is usually too narrow, so it needn't be nearer the real one than the gap without.", "r²SCAN+rVV10 can choose the wrong magnetic order, or give one to a crystal that really has none."], "values": {"is_altermagnet": false, "largest_spin_moment_within_a_sphere_μB": 6.99}, "structure": {"cell": {"a": 4.267, "c": 25.436}, "sites": [["Fr", "3a", 0, 0, 0], ["Gd", "3b", 0, 0, 0.5], ["Se", "6c", 0, 0, 0.228]], "relaxed_in": "r²SCAN+rVV10", "starting_structure": "a guess, made by putting other elements into another crystal's structure, with its cell estimated from like compounds, by learned potentials and a fit to DFT's volumes"}, "ground_state": {"method": "r²SCAN+rVV10", "program": "dft", "energy_above_hull_meV_per_atom": 0, "magnetic_order": "antiferromagnetic"}, "notes_on_the_results": {"notes": ["In the calculated order, spins are opposed in 2/3 of the Gd–Gd pairs at 4.27 Å. The real crystal's pattern can be another.", "It isn't an altermagnet, since a translation takes one spin's atoms to the other's, which makes the two spins' bands the same at every k-point. None of the orders that were searched is one."]}}